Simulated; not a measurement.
{"series": "Pairs of an interstitial Na with a defect on a site of Si in silicon, at the charge 0", "what_changes": "the partner", "about": "These values are gathered from the members' own records, and the series may have further members that aren't given here. A pair of members is compared in the methods that have both. The methods disagree on it if two put it in opposite orders, each by more than any stated margin, and it's otherwise too close to tell if one is within that margin. Signs are counted likewise. A percentage is null where the mean size is within the margin. Agreement between methods doesn't show that they're right.", "quantities": [{"quantity": "the relaxation volume, in Å³", "methods_and_checks": ["Plane-wave PAW DFT, from supercells' stresses, with each method on its own lattice. Against measurements, and as a share of their mean size, HSE06 missed the volumes of 12 dopants in Si, Ge, GaAs and diamond by 20% on average, the pressure shifts of 16 levels in Si, Ge, GaAs and InP by 19%, and the traceless dipoles of 6 defects in Si and diamond by 26%, with every clear sign right. Most of those levels' shifts are largely the band's own. No other host was checked, and so no oxide or nitride."], "members": [{"member": "Al on a site of Si", "HSE06": 18.8, "DD-r²SCAN": 18.9, "r²SCAN": 19.1}, {"member": "Au on a site of Si", "HSE06": 16.0, "DD-r²SCAN": 16.0, "r²SCAN": 16.3}, {"member": "B on a site of Si", "HSE06": -2.4, "DD-r²SCAN": -2.0, "r²SCAN": -1.8}, {"member": "Ga on a site of Si", "HSE06": 17.2, "DD-r²SCAN": 16.8, "r²SCAN": 17.0}, {"member": "In on a site of Si", "HSE06": 24.6, "DD-r²SCAN": 24.6, "r²SCAN": 24.9}, {"member": "Pt on a site of Si", "HSE06": 12.7, "DD-r²SCAN": 12.8, "r²SCAN": 13.1}, {"member": "Zn on a site of Si", "HSE06": 17.5, "DD-r²SCAN": 16.6, "r²SCAN": 16.3}], "agreement": {"margin": 0.7, "all methods": {"on_each_member's_sign": {"agree": 7, "disagree": 0}, "on_each_pair's_order": {"agree": 18, "disagree": 0, "too_close_to_tell": 3}}, "DD-r²SCAN against HSE06": {"on_each_member's_sign": {"agree": 7, "disagree": 0}, "on_each_pair's_order": {"agree": 19, "disagree": 0, "too_close_to_tell": 2}, "mean_difference": -0.1, "mean_absolute_difference_as_percent_of_the_mean_size": 1.7, "mean_absolute_difference_in_changes_between_members_as_percent_of_their_mean_size": 5.3}, "r²SCAN against HSE06": {"on_each_member's_sign": {"agree": 7, "disagree": 0}, "on_each_pair's_order": {"agree": 18, "disagree": 0, "too_close_to_tell": 3}, "mean_difference": 0.0714, "mean_absolute_difference_as_percent_of_the_mean_size": 3.0, "mean_absolute_difference_in_changes_between_members_as_percent_of_their_mean_size": 7.0}}}]}